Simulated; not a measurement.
{"property": "local vibrational modes of a defect", "host": "4H-SiC", "formula": "SiC", "defect": "C on a site of Si paired with Mg on a site of Si", "symbol": "C_Si–Mg_Si", "charge": "+1", "space_group_of_the_host": "P6_3mc", "series": ["Local modes of C on a site of Si paired with another defect, in 4H-SiC", "Local modes of C_Si–Mg_Si in 4H-SiC, by charge", "Local modes of C_Si–Mg_Si(+1) across hosts"], "method": "Every value is calculated by DFT, and not measured, in the plane-wave PAW program VASP 6.6.1, and is in the meta-GGA r²SCAN unless it's under another method's name. The cell has 96 sites, on the lattice of r²SCAN in our DFT code, with one mean-value k-point, a cutoff of 500 eV and the PAW files C_GW_new, Mg and Si. Its charge has a uniform background, and its forces no correction for that. Each run began with a rough one in PBEsol, from neutral atoms, whose mismatch in charge can set off a BRMIX warning there. The form and spin that it starts from were the lowest at this charge in HSE06, in a search of many sites, shapes and spins in our DFT code, on an earlier build, in which this charge is stable for some Fermi levels. That leaves out states whose carrier spreads into the host's bands. Such a search misses a lower form in about 4% of cases. r²SCAN relaxed that start, and moved the light atom (C#1) by ±0.02 Å along three axes. The other force constants began as the perfect supercell's in r²SCAN, with guessed springs for new bonds. Those that a local mode needs were then calculated, by further moves along it, until at least 95% of it lay along calculated moves. That analysis is by our own code. To compare methods, the screened hybrid HSE06 and the GGAs PBEsol and RPBE were each set to relax the defect in that cell, and to move it there along the highest of those modes, up to three (only the highest of a degenerate set), allowing for a small change in their shape. All keep that one lattice. Each method's own would change its values. There is no dispersion term, spin–orbit coupling, temperature or zero-point expansion of the lattice.", "lab_check": "For modes of heavier atoms, r²SCAN passed a check against 45 measured lines in semiconductors, with none in an oxide. It found no mode for one. Its harmonic values of the rest were 2.0% off on average and 9% at worst, and its changes between defects in one host were 8% off, with the right sign in 269 of the 270 that were over 3%. HSE06 was about 2% off, and PBEsol and RPBE 3 to 4% too low. Over both H and heavier atoms, 45 isotope shifts were 4.6% off. Most of the measured lines were read in abstracts, reviews and tables, and no mode in a gap of the host's bands was among them.", "known_error": "In 95 defects in oxides, nitrides and other crystals with wide gaps, a cell of about twice this size changed local modes by 0.5% on average and 2.6% at most, but for one that relaxed otherwise. A 2×2×2 k-mesh changed those of about 120 defects by 0.2% on average and 3% at most. Harder PAW files at 950 eV changed 115 defects' modes by 0.5% on average and 7% at most. Moving every atom changed three defects' by at most 0.2%. A mode near a band's edge can count as local in one cell and not in another, and one can be missed if it's weakly localised, above all in a gap, or if it lies mostly on a displaced neighbour. Under 1,000 cm⁻¹ HSE06's values, which come from its forces, are now and then rough. ", "definitions": "A local mode here lies outside the perfect crystal's phonon bands (over 1% above their top, or in a gap and 2.5% clear of them), and has at least 30% of its kinetic energy on the light atoms and their neighbours. The defect's other atoms may have modes of their own, which are given apart, and only where they were calculated and lie over 2% above the bands. The point group is that of the atoms within about 3 Å of the defect, to 0.05 Å. Modes that it makes degenerate are given as one, at their mean, since the cell's shape and its k-points can split them, and can lower the point group too. Wavenumbers are harmonic unless they're called anharmonic, and are for each element's commonest isotope. Whether a mode shows in infrared absorption or Raman scattering isn't calculated. A light atom's force constants and own wavenumbers are with every other atom held, along its three principal axes, and aren't lines of a spectrum. Its quartiles are those of the wavenumbers among which its kinetic energy along that axis is shared once all atoms move. Inside the host's bands these are rough, since they rest mostly on the perfect crystal's force constants, and are no sharp lines. A small v is a vacancy.", "notes": ["In the search another spin lay within about 0.1 eV, so its spin is undecided."], "structure_in_r²SCAN": {"shape": "One C lies 0.57 Å from a 4-fold site of Si, with 3 C at 1.43 to 1.56 Å. One Mg lies on a 4-fold site of Si, with 4 C at 2.13 to 2.20 Å. Those two atoms are 3.09 Å apart.", "point_group": "Cs", "atoms_Å": {"C#1": "0.000 0.000 0.000", "C#2": "-0.153 -0.087 1.417", "C#3": "-0.396 1.334 -0.699", "C#4": "0.956 -1.011 -0.701", "Mg#5": "-1.886 -1.089 2.197", "C#6": "-2.008 -3.151 1.694", "C#7": "-3.744 -0.160 1.692", "C#8": "-2.216 -1.284 -0.820", "C#9": "-2.016 -1.171 4.394"}, "largest_force_left_eV/Å": 0.004}, "electrons_in_r²SCAN": {"net_spin_μB": 3, "moments_in_the_atoms'_spheres_μB": {"C#2": 0.06, "Mg#5": 0.05, "C#6": 0.26, "C#7": 0.3, "C#8": 0.45, "C#9": 0.21}, "least_gap_within_one_spin_at_the_k_point_eV": 0.54, "energies_of_other_net_spins_above_it_unrelaxed_eV": {"1 μB": 0.01, "5 μB": 2.59}}, "top_of_the_host's_phonon_bands_in_r²SCAN": "956 cm⁻¹, from the force constants of a perfect cell of 160 sites. Those lack the long-range field of the longest longitudinal optical waves, which may lie higher, or in a gap. Without that field a gap among the optical bands can also close, and a mode in it then isn't listed.", "local_modes": [{"r²SCAN_wavenumber_cm⁻¹": 1221, "degeneracy": 1, "lies": "28% above the host's phonon bands", "motion": "It mainly stretches C#2–C#1.", "shares_of_its_kinetic_energy": {"C#1": 0.54, "C#2": 0.42}, "moves_for_a_longest_of_1": {"C#1": "0.14 0.08 -0.99", "C#2": "-0.06 -0.03 0.89", "C#3": "-0.01 0.02 0.14", "C#4": "0.01 -0.03 0.14"}, "changes_of_bonds_with_those_moves": {"C#1–C#2": 1.89, "C#1–C#3": -0.52, "C#1–C#4": -0.52}, "direction_of_C#1's_move": "9° from the c axis", "isotopes_in_r²SCAN": [{"change": "¹³C in place of ¹²C at C#1", "wavenumber_cm⁻¹": 1196, "shift_cm⁻¹": -25.1}, {"change": "¹³C in place of ¹²C at C#2", "wavenumber_cm⁻¹": 1201, "shift_cm⁻¹": -19.6}], "by_method_cm⁻¹": {"r²SCAN": 1221, "HSE06": 1264, "PBEsol": 1213, "RPBE": 1209}, "methods'_range_as_%_of_their_mean": 4.5}, {"r²SCAN_wavenumber_cm⁻¹": 975, "degeneracy": 1, "lies": "2% above the host's phonon bands, but so near them that the longest longitudinal optical waves, which the cell lacks, may reach it", "shares_of_its_kinetic_energy": {"C#1": 0.47, "C#2": 0.14, "C#4": 0.11, "C#3": 0.1}, "moves_for_a_longest_of_1": {"C#1": "-0.50 0.87 0.00", "C#2": "0.27 -0.47 0.01", "C#3": "0.28 -0.36 0.06", "C#4": "0.18 -0.45 -0.08", "C#6": "0.06 0.01 -0.02", "C#7": "-0.04 -0.05 0.03", "C#8": "0.05 -0.08 -0.01"}, "changes_of_bonds_with_those_moves": {"C#1–C#3": -1.27, "C#1–C#4": 1.31}, "direction_of_C#1's_move": "90° from the c axis", "isotopes_in_r²SCAN": [{"change": "¹³C in place of ¹²C at C#1", "no_value": "It then mixes with other modes, or no longer counts as local."}], "by_method_cm⁻¹": {"r²SCAN": 975, "HSE06": 1010, "PBEsol": 984, "RPBE": 976}, "methods'_range_as_%_of_their_mean": 3.6}, {"r²SCAN_wavenumber_cm⁻¹": 679, "degeneracy": 1, "lies": "in the gap between the host's phonon bands, from 627 to 740 cm⁻¹", "motion": "It's mostly a motion of other atoms, with under a tenth of its kinetic energy on C#1.", "shares_of_its_kinetic_energy": {"C#3": 0.38, "C#4": 0.37, "C#1": 0.02}, "moves_for_a_longest_of_1": {"C#1": "0.12 -0.22 0.02", "C#3": "0.87 0.48 0.04", "C#4": "-0.84 -0.52 -0.01", "C#6": "0.00 -0.12 -0.03"}, "changes_of_bonds_with_those_moves": {"C#1–C#3": 0.4, "C#1–C#4": -0.38}, "isotopes_in_r²SCAN": [{"change": "¹³C in place of ¹²C at C#1", "wavenumber_cm⁻¹": 678, "shift_cm⁻¹": -0.7}], "by_method_cm⁻¹": {"r²SCAN": 679, "HSE06": 686, "PBEsol": 671, "RPBE": 676}, "methods'_range_as_%_of_their_mean": 2.1}, {"r²SCAN_wavenumber_cm⁻¹": 658, "degeneracy": 1, "lies": "in the gap between the host's phonon bands, from 627 to 740 cm⁻¹", "motion": "It's mostly a motion of other atoms, with under a tenth of its kinetic energy on C#1.", "shares_of_its_kinetic_energy": {"C#2": 0.28, "C#6": 0.21, "C#4": 0.07, "C#3": 0.04, "Mg#5": 0.03, "C#9": 0.03, "C#1": 0.03}, "moves_for_a_longest_of_1": {"C#1": "0.27 0.17 0.01", "C#2": "-0.85 -0.51 -0.14", "C#3": "0.30 0.18 0.04", "C#4": "0.43 0.27 0.02", "Mg#5": "0.13 0.20 -0.06", "C#6": "0.01 -0.80 -0.35", "C#8": "-0.03 -0.03 0.05", "C#9": "0.02 0.02 0.32"}, "isotopes_in_r²SCAN": [{"change": "¹³C in place of ¹²C at C#1", "wavenumber_cm⁻¹": 657, "shift_cm⁻¹": -0.7}]}], "light_atoms_in_r²SCAN": [{"atom": "C#1", "neighbours_Å": {"C#2": 1.427, "C#3": 1.557, "C#4": 1.558}, "principal_axes": [{"axis": "-0.14 -0.08 0.99", "force_constant_eV/Å²": 42.2, "own_wavenumber_cm⁻¹": 978, "quartiles_cm⁻¹": [570, 1220, 1220]}, {"axis": "-0.50 0.87 0.00", "force_constant_eV/Å²": 28.4, "own_wavenumber_cm⁻¹": 802, "quartiles_cm⁻¹": [580, 900, 980]}, {"axis": "0.86 0.49 0.16", "force_constant_eV/Å²": 16.6, "own_wavenumber_cm⁻¹": 614, "quartiles_cm⁻¹": [540, 590, 630]}]}], "bonds_by_method_Å": {"C#1–C#2": {"r²SCAN": 1.427, "HSE06": 1.421, "PBEsol": 1.432, "RPBE": 1.434}}, "host_crystal": {"primitive_cell_Å": ["3.0779 0.0000 0.0000", "-1.5390 2.6655 0.0000", "0.0000 0.0000 10.0772"], "supercell_matrices": {"96 sites": [[4, 2, 0], [-2, 2, 0], [1, 2, 1]]}}, "run_times": ["r²SCAN relaxation, force constants and local modes, in VASP, in the small cell (96 atoms): 5,384 s on 16 vCPUs (Intel Xeon).", "HSE06 relaxation and displacements, in VASP, in the small cell (96 atoms): 3,013 s on 32 vCPUs (AMD EPYC).", "PBEsol relaxation and displacements, in VASP, in the small cell (96 atoms): 613 s on 16 vCPUs (Intel Xeon).", "RPBE relaxation and displacements, in VASP, in the small cell (96 atoms): 611 s on 16 vCPUs (Intel Xeon).", "r²SCAN single point at another spin, in VASP, in the small cell, 2 runs (96 atoms): 127 to 206 s each on 16 vCPUs (AMD EPYC, Intel Xeon)."]}